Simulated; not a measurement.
{"series": "Ordered monolayers: R = dodecyl; Ge–H* + R–CH=CH₂ → Ge–CH₂CH₂R*", "what_changes": "the face", "about": "These values are gathered from the members' own records, and the series may have further members that aren't given here. A pair of members is compared in the methods that have both. The methods disagree on it if two put it in opposite orders, each by more than any stated margin, and it's otherwise too close to tell if one is within that margin. Signs are counted likewise. A percentage is null where the mean size is within the margin. Agreement between methods doesn't show that they're right.", "quantities": [{"quantity": "the energy of the equation, per molecule, in eV", "methods_and_checks": ["Plane-wave PAW DFT in VASP 6.6.1, at 0 K with no vibrations. rev-vdW-DF2 relaxed the structures, and r²SCAN+rVV10, optB88-vdW and BEEF-vdW are single points on those. Each member's value is that of its density nearest to close packing, of up to three, leaving out any so crowded that a sparser layer is over 0.1 eV lower per molecule and lower even per area, and if possible any with an unbound molecule. Its note gives that density, which also moves its values. These calculations missed our marks against measured monolayers, as their changes of work function are off by 69 to 87%, mostly too negative, and their energies are unchecked. A second, harder search of 55 random layers found a packing over 0.1 eV lower for 3 of them, by up to 0.3 eV (16%). It moved their changes of work function, which depend strongly on the packing, by about 0.14 eV (12%) on average, and by up to 1.6 eV."], "members": [{"member": "Ge(100)-(2×1), with one H on each dimer atom", "note": "At 3.13 molecules per nm².", "rev-vdW-DF2": -2.32, "r²SCAN+rVV10": -2.45, "optB88-vdW": -2.76, "BEEF-vdW": -1.85}, {"member": "Ge(111), with one H on each top Ge atom", "note": "At 3.61 molecules per nm².", "rev-vdW-DF2": -2.26, "r²SCAN+rVV10": -2.38, "optB88-vdW": -2.68, "BEEF-vdW": -1.84}], "agreement": {"margin": 0.1, "all methods": {"on_each_member's_sign": {"agree": 2, "disagree": 0}, "on_each_pair's_order": {"agree": 0, "disagree": 0, "too_close_to_tell": 1}}, "r²SCAN+rVV10 against rev-vdW-DF2": {"on_each_member's_sign": {"agree": 2, "disagree": 0}, "on_each_pair's_order": {"agree": 0, "disagree": 0, "too_close_to_tell": 1}, "mean_difference": -0.125, "mean_absolute_difference_as_percent_of_the_mean_size": 5.5, "mean_absolute_difference_in_changes_between_members_as_percent_of_their_mean_size": null}, "optB88-vdW against rev-vdW-DF2": {"on_each_member's_sign": {"agree": 2, "disagree": 0}, "on_each_pair's_order": {"agree": 0, "disagree": 0, "too_close_to_tell": 1}, "mean_difference": -0.43, "mean_absolute_difference_as_percent_of_the_mean_size": 18.8, "mean_absolute_difference_in_changes_between_members_as_percent_of_their_mean_size": null}, "BEEF-vdW against rev-vdW-DF2": {"on_each_member's_sign": {"agree": 2, "disagree": 0}, "on_each_pair's_order": {"agree": 0, "disagree": 0, "too_close_to_tell": 1}, "mean_difference": 0.445, "mean_absolute_difference_as_percent_of_the_mean_size": 19.4, "mean_absolute_difference_in_changes_between_members_as_percent_of_their_mean_size": null}}}, {"quantity": "the change of work function, in eV", "methods_and_checks": ["Plane-wave PAW DFT in VASP 6.6.1, at 0 K with no vibrations. rev-vdW-DF2 relaxed the structures, and r²SCAN+rVV10, optB88-vdW and BEEF-vdW are single points on those. Each member's value is that of its density nearest to close packing, of up to three, leaving out any so crowded that a sparser layer is over 0.1 eV lower per molecule and lower even per area, and if possible any with an unbound molecule. Its note gives that density, which also moves its values. These calculations missed our marks against measured monolayers, as their changes of work function are off by 69 to 87%, mostly too negative, and their energies are unchecked. A second, harder search of 55 random layers found a packing over 0.1 eV lower for 3 of them, by up to 0.3 eV (16%). It moved their changes of work function, which depend strongly on the packing, by about 0.14 eV (12%) on average, and by up to 1.6 eV."], "members": [{"member": "Ge(100)-(2×1), with one H on each dimer atom", "note": "At 3.13 molecules per nm².", "rev-vdW-DF2": -0.68, "r²SCAN+rVV10": -0.68, "optB88-vdW": -0.69, "BEEF-vdW": -0.7}, {"member": "Ge(111), with one H on each top Ge atom", "note": "At 3.61 molecules per nm².", "rev-vdW-DF2": -0.72, "r²SCAN+rVV10": -0.72, "optB88-vdW": -0.74, "BEEF-vdW": -0.73}], "agreement": {"margin": 0.3, "all methods": {"on_each_member's_sign": {"agree": 2, "disagree": 0}, "on_each_pair's_order": {"agree": 0, "disagree": 0, "too_close_to_tell": 1}}, "r²SCAN+rVV10 against rev-vdW-DF2": {"on_each_member's_sign": {"agree": 2, "disagree": 0}, "on_each_pair's_order": {"agree": 0, "disagree": 0, "too_close_to_tell": 1}, "mean_difference": 0.0, "mean_absolute_difference_as_percent_of_the_mean_size": 0.0, "mean_absolute_difference_in_changes_between_members_as_percent_of_their_mean_size": null}, "optB88-vdW against rev-vdW-DF2": {"on_each_member's_sign": {"agree": 2, "disagree": 0}, "on_each_pair's_order": {"agree": 0, "disagree": 0, "too_close_to_tell": 1}, "mean_difference": -0.015, "mean_absolute_difference_as_percent_of_the_mean_size": 2.1, "mean_absolute_difference_in_changes_between_members_as_percent_of_their_mean_size": null}, "BEEF-vdW against rev-vdW-DF2": {"on_each_member's_sign": {"agree": 2, "disagree": 0}, "on_each_pair's_order": {"agree": 0, "disagree": 0, "too_close_to_tell": 1}, "mean_difference": -0.015, "mean_absolute_difference_as_percent_of_the_mean_size": 2.1, "mean_absolute_difference_in_changes_between_members_as_percent_of_their_mean_size": null}}}]}